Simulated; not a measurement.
{"series": "Ordered monolayers: R–NH₂ → RNH₂*; bare Cu(110); 3.19 molecules per nm²", "what_changes": "the tail", "about": "These values are gathered from the members' own records, and the series may have further members that aren't given here. A pair of members is compared in the methods that have both. The methods disagree on it if two put it in opposite orders, each by more than any stated margin, and it's otherwise too close to tell if one is within that margin. Signs are counted likewise. A percentage is null where the mean size is within the margin. Agreement between methods doesn't show that they're right.", "quantities": [{"quantity": "the energy of the equation, per molecule, in eV", "methods_and_checks": ["Plane-wave PAW DFT in VASP 6.6.1, at 0 K with no vibrations. rev-vdW-DF2 relaxed the structures, and r²SCAN+rVV10, optB88-vdW and BEEF-vdW are single points on those. This slab is thin: in single points with six more planes, two layers bound about 0.05 eV (2 to 5%) more weakly, and their changes of work function were up to 0.1 eV more negative, which is a third of the smaller. These calculations missed our marks against measured monolayers, as their changes of work function are off by 69 to 87%, mostly too negative, and their energies are unchecked. A second, harder search of 55 random layers found a packing over 0.1 eV lower for 3 of them, by up to 0.3 eV (16%). It moved their changes of work function, which depend strongly on the packing, by about 0.14 eV (12%) on average, and by up to 1.6 eV."], "members": [{"member": "R = phenyl", "rev-vdW-DF2": -1.06, "r²SCAN+rVV10": -1.28, "optB88-vdW": -1.2, "BEEF-vdW": -0.66}, {"member": "R = 1H,1H,2H,2H-perfluorodecyl", "rev-vdW-DF2": -1.52, "r²SCAN+rVV10": -1.9, "optB88-vdW": -2.02, "BEEF-vdW": -1.38}], "agreement": {"margin": 0.1, "all methods": {"on_each_member's_sign": {"agree": 2, "disagree": 0}, "on_each_pair's_order": {"agree": 1, "disagree": 0}}, "r²SCAN+rVV10 against rev-vdW-DF2": {"on_each_member's_sign": {"agree": 2, "disagree": 0}, "on_each_pair's_order": {"agree": 1, "disagree": 0}, "mean_difference": -0.3, "mean_absolute_difference_as_percent_of_the_mean_size": 23.3, "mean_absolute_difference_in_changes_between_members_as_percent_of_their_mean_size": 34.8}, "optB88-vdW against rev-vdW-DF2": {"on_each_member's_sign": {"agree": 2, "disagree": 0}, "on_each_pair's_order": {"agree": 1, "disagree": 0}, "mean_difference": -0.32, "mean_absolute_difference_as_percent_of_the_mean_size": 24.8, "mean_absolute_difference_in_changes_between_members_as_percent_of_their_mean_size": 78.3}, "BEEF-vdW against rev-vdW-DF2": {"on_each_member's_sign": {"agree": 2, "disagree": 0}, "on_each_pair's_order": {"agree": 1, "disagree": 0}, "mean_difference": 0.27, "mean_absolute_difference_as_percent_of_the_mean_size": 20.9, "mean_absolute_difference_in_changes_between_members_as_percent_of_their_mean_size": 56.5}}}, {"quantity": "the change of work function, in eV", "methods_and_checks": ["Plane-wave PAW DFT in VASP 6.6.1, at 0 K with no vibrations. rev-vdW-DF2 relaxed the structures, and r²SCAN+rVV10, optB88-vdW and BEEF-vdW are single points on those. This slab is thin: in single points with six more planes, two layers bound about 0.05 eV (2 to 5%) more weakly, and their changes of work function were up to 0.1 eV more negative, which is a third of the smaller. These calculations missed our marks against measured monolayers, as their changes of work function are off by 69 to 87%, mostly too negative, and their energies are unchecked. A second, harder search of 55 random layers found a packing over 0.1 eV lower for 3 of them, by up to 0.3 eV (16%). It moved their changes of work function, which depend strongly on the packing, by about 0.14 eV (12%) on average, and by up to 1.6 eV."], "members": [{"member": "R = phenyl", "rev-vdW-DF2": -1.53, "r²SCAN+rVV10": -1.56, "optB88-vdW": -1.56, "BEEF-vdW": -1.46}, {"member": "R = 1H,1H,2H,2H-perfluorodecyl", "rev-vdW-DF2": -1.1, "r²SCAN+rVV10": -1.12, "optB88-vdW": -1.11, "BEEF-vdW": -1.01}], "agreement": {"margin": 0.3, "all methods": {"on_each_member's_sign": {"agree": 2, "disagree": 0}, "on_each_pair's_order": {"agree": 1, "disagree": 0}}, "r²SCAN+rVV10 against rev-vdW-DF2": {"on_each_member's_sign": {"agree": 2, "disagree": 0}, "on_each_pair's_order": {"agree": 1, "disagree": 0}, "mean_difference": -0.025, "mean_absolute_difference_as_percent_of_the_mean_size": 1.9, "mean_absolute_difference_in_changes_between_members_as_percent_of_their_mean_size": 2.3}, "optB88-vdW against rev-vdW-DF2": {"on_each_member's_sign": {"agree": 2, "disagree": 0}, "on_each_pair's_order": {"agree": 1, "disagree": 0}, "mean_difference": -0.02, "mean_absolute_difference_as_percent_of_the_mean_size": 1.5, "mean_absolute_difference_in_changes_between_members_as_percent_of_their_mean_size": 4.7}, "BEEF-vdW against rev-vdW-DF2": {"on_each_member's_sign": {"agree": 2, "disagree": 0}, "on_each_pair's_order": {"agree": 1, "disagree": 0}, "mean_difference": 0.08, "mean_absolute_difference_as_percent_of_the_mean_size": 6.1, "mean_absolute_difference_in_changes_between_members_as_percent_of_their_mean_size": 4.7}}}]}